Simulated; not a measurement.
{"reaction": "HfI4 + BH3 → HfHI3 + BH2I", "what": "Exchange of ligands in the gas: I on Hf changes places with H on the B of BH3.", "about": "One reaction of two uncharged molecules in the gas. The first is a precursor for atomic layer or chemical vapour deposition, a fragment of one or the product of its earlier exchanges, and the other a co-reactant, etchant, by-product or radical that it may meet. Such reactions run where doses overlap, and are only analogues of those on a surface. The reaction was listed by rule, so the same pair may react faster in another way, and its molecules may never have been made. Each is taken as a monomer, though some, such as BH3 and many of Al's, dimerise. Formulas show which atoms are joined, and no multiple bonds.", "method": {"program": "PySCF 2.15.1, in Gaussian basis sets with density fitting. Elements beyond Kr have scalar-relativistic core potentials, and lighter ones no relativity.", "search": "The learned potential OrbMol-v2 searched each molecule's shapes, conformers and spins. It sought the path from random guesses with the bonds half made, and by drawing the free molecules together, and followed each saddle down on both sides. Isomers of one complex are taken to interconvert freely.", "structures": "The lowest few forms of each molecule and the lowest path's saddles were relaxed in ωB97X-D3(BJ), in def2-TZVP with def2-SVP on C and H. So were that path's intermediates, and the reactants' complex and the deepest one where the potential binds them by over 34 kJ/mol, in one whole spin. That functional also gave the harmonic vibrations (by finite differences), the dipoles, the Mayer bond orders and the Hirshfeld charges, whose free atoms are spherical, spin-restricted Hartree–Fock ones.", "energies": "Single points on those structures in def2-TZVPD, with no counterpoise correction. ωB97M-V is the main method, and each molecule has the spin that is lowest in it. Open shells are unrestricted, and so is a singlet saddle, pair's complex or molecule with a partly filled d shell, where ωB97X-D3(BJ) finds that lower. Those states were tested for stability only in that functional, from which the others start. The d⁰ molecules of Cr, Ru and Os were tested too, unless a doubt says otherwise, but are taken as open shells only where all four functionals prefer that by 8 kJ/mol or more, since exact exchange favours it. Other singlet molecules are restricted and untested. r²SCAN has no exact exchange, and usually puts barriers too low. Spin–orbit coupling is left out, but for the levels of free O, OH and halogen atoms, which are from separate first-order PBE0 runs in our DFT code.", "CCSD(T)": "On restricted Hartree–Fock orbitals with a frozen core, in def2-TZVPP, plus MP2's change on going to def2-QZVPP. It isn't extrapolated to a complete basis. Transition metals' outer s and p shells, and the d shells of Ga to Br and In to I, are correlated in these valence bases with no counterpoise correction, which overbinds their saddles and complexes (by up to 26 kJ/mol, or 39%, in a few tests in MP2).", "thermal_terms": "Ideal gases at 1 bar, of rigid rotors with unscaled harmonic vibrations, each in one conformer. The entropy of modes under about 100 cm⁻¹ is damped by Grimme's formula. All the methods share these terms.", "rates": "Transition-state theory from the free reactants over each saddle, with Eckart's tunnelling. That is in series with their meeting, as hard spheres 5 Å across, and with the products' parting, by detailed balance with such a meeting (or for a single product, with its falling apart at kT/h). They're forward rates, in the limit of high pressure, with any complex in a steady state. An error of 10 kJ/mol changes one eightfold at 300 °C. The shared entropies' error can be tenfold too, and isn't in the spread."}, "known_errors": ["Against measurements on small molecules, ωB97M-V missed three of our five marks. Its reaction enthalpies are off by 7 kJ/mol on average (8%) in 27 cases with no transition metal, which passed, and by 20 (24%) in 14 with one, which missed. Its 16 rates of abstraction are off threefold on average, which passed. Its 12 other rates are off twentyfold, and their changes between like cases by 106%, which missed. The worst are its only two of transition metals: Ti(NMe2)4 with NH3 is ten million times too slow, for no known reason, and Fe(CO)4 with H2, which changes spin, 20,000 times too fast. Its 20 activation energies are off by 7 kJ/mol (42%), which missed. In that order CCSD(T), which lacks that Ti case, is off by 6%, 16%, elevenfold, eightfold and 21%. Four more cases have no calculated rate. Nearly all the rates are of silanes and germanes, and none is of Mo, W, Ru, Rh or Ir, nor of an exchange between centres, a silylation, an addition to an oxo or a transfer of O.", "In 47 random cases with a rate, most of them small, a separate search from other random starts gave one over ten times higher in 1 (2%), by 300,000 times, and over ten times lower in 2.", "DFT refines only the potential's lowest saddle for a stage, unless that fails. "], "molecules": {"HfI4": {"spin": "singlet", "reacting_bonds": ["Hf–I 2.64 Å, order 1.26"], "charges_e": ["Hf +0.39"], "dipole_D": 0.0, "symmetry_number": 12}, "BH3": {"spin": "singlet", "reacting_bonds": ["B–H 1.20 Å, order 0.98"], "charges_e": ["B +0.18"], "dipole_D": 0.0, "symmetry_number": 6}, "HfHI3": {"spin": "singlet", "reacting_bonds": ["Hf–H 1.82 Å, order 0.99"], "charges_e": ["Hf +0.46"], "dipole_D": 0.49, "symmetry_number": 3}, "BH2I": {"spin": "singlet", "reacting_bonds": ["B–I 2.10 Å, order 1.36"], "charges_e": ["B +0.12"], "dipole_D": 0.52, "symmetry_number": 2}}, "reaction_enthalpy_at_298_K_kJ_mol": {"ωB97M-V": 111.9, "PW6B95-D3(BJ)": 118.8, "PBE0-D3(BJ)": 114.7, "r²SCAN-D4": 114.0, "CCSD(T)": 120.1, "range": "8.2 kJ/mol, 7% of their mean size", "signs": "agree"}, "of_which_zero_point_kJ_mol": -1.0, "reaction_entropy_at_298_K_J_mol_K": 37.6, "ωB97M-V_reaction_free_energy_at_1_bar_kJ_mol": {"100 °C": 97.2, "200 °C": 92.6, "300 °C": 87.7, "400 °C": 82.7}, "paths": [{"whole_spin": "singlet", "tries": 64, "path": "The lowest found. A lower one may exist.", "stages": [{"no_barrier": "On the potential the free reactants can fall together into an intermediate with both the old and the new bonds with no barrier. ωB97X-D3(BJ) single points at 20 places on that approach, from +4 to -71 kJ/mol over those molecules in their lowest spins, show none over 4 kJ/mol, though one between two of them wouldn't show, and that functional and basis tend to bind more than ωB97M-V does."}, {"no_barrier": "On the potential the free products can fall together into an intermediate with both the old and the new bonds with no barrier. ωB97X-D3(BJ) single points at 20 places on that approach, from +2 to -251 kJ/mol over those molecules in their lowest spins, show none over 4 kJ/mol, though one between two of them wouldn't show, and that functional and basis tend to bind more than ωB97M-V does."}], "lowest_complexes_found": [{"what": "an intermediate with both the old and the new bonds", "enthalpy_over_the_free_reactants_at_298_K_kJ_mol": {"ωB97M-V": -83.4, "PW6B95-D3(BJ)": -95.6, "PBE0-D3(BJ)": -99.7, "r²SCAN-D4": -88.6, "range": "16.3 kJ/mol, 18% of their mean size", "signs": "agree"}, "entropy_at_298_K_J_mol_K": -138.0, "parting": ["Hf–I 2.86 Å, order 0.60", "B–H 1.24 Å, order 0.69"], "forming": ["Hf–H 2.14 Å, order 0.26", "B–I 2.27 Å, order 0.81"], "other_bonds_between_the_two": ["Hf–B 2.41 Å, order 0.39", "Hf–H 2.14 Å, order 0.26"], "charge_on_the_first_reactants_atoms_e": 0.14}]}], "rates": {"no_saddle": "The methods enter only by the reaction's free energy, so their agreement says nothing of the rate's error.", "°C": [100, 200, 300, 400], "log10_rate_constant_cm3_per_molecule_and_s": {"ωB97M-V": [-23.3, -19.8, -17.6, -16.0], "PW6B95-D3(BJ)": [-24.3, -20.6, -18.2, -16.5], "PBE0-D3(BJ)": [-23.7, -20.2, -17.8, -16.2], "r²SCAN-D4": [-23.6, -20.1, -17.8, -16.1], "CCSD(T)": [-24.4, -20.8, -18.3, -16.6], "range": [1.1, 1.0, 0.7, 0.6]}, "ωB97M-V_log10_chance_per_collision": [-14.1, -10.7, -8.5, -6.9], "ωB97M-V_limited_at_300_°C_by": "the products' parting, so this is only a ceiling, and the need to line up can make the real rate far lower"}, "run_times": ["search over shapes, conformers and spins, with the learned potential OrbMol-v2, 4 runs (4 to 5 atoms): 11 to 14 s each on 4 vCPUs (AMD EPYC, Intel Xeon).", "ωB97X-D3(BJ) relaxations and vibrations, and single points in four functionals, in PySCF, 2 runs (5 atoms): 145 to 308 s each on 8 vCPUs (AMD EPYC).", "ωB97X-D3(BJ) relaxations and vibrations, and single points in four functionals, in PySCF, 2 runs (4 atoms): 14 to 46 s each on 4 vCPUs (AMD EPYC).", "search for a reaction's path, with the learned potential OrbMol-v2 (9 atoms): 110 s on 16 vCPUs (AMD EPYC).", "ωB97X-D3(BJ) single points along a path, in PySCF, 2 runs (9 atoms): 502 to 533 s each on 8 vCPUs (AMD EPYC, Intel Xeon).", "ωB97X-D3(BJ) relaxation of a complex, its vibrations, and single points in four functionals, in PySCF (9 atoms): 1,185 s on 8 vCPUs (AMD EPYC).", "CCSD(T) in a triple-zeta basis, and MP2 in that and a quadruple-zeta one, in PySCF, 2 runs (5 atoms): 740 to 1,367 s each on 16 vCPUs (AMD EPYC).", "CCSD(T) in a triple-zeta basis, and MP2 in that and a quadruple-zeta one, in PySCF, 2 runs (4 atoms): 5 to 20 s each on 4 vCPUs (AMD EPYC)."]}